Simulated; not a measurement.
{"series": "Guests on sites of Zn at the coherent twin boundary on (1 1 1) in zinc-blende ZnTe", "what_changes": "the guest", "about": "These values are gathered from the members' own records, and the series may have further members that aren't given here. A pair of members is compared in the methods that have both. The methods disagree on it if two put it in opposite orders, each by more than any stated margin, and it's otherwise too close to tell if one is within that margin. Signs are counted likewise. A percentage is null where the mean size is within the margin. Agreement between methods doesn't show that they're right.", "quantities": [{"quantity": "the segregation energy on the site nearest the fault's middle, in eV", "methods_and_checks": [{"for": ["Li on a site of Zn, at a charge of −1", "Na on a site of Zn, at a charge of −1", "Cu on a site of Zn, at a charge of −1", "Ag on a site of Zn, at a charge of −1"], "about": "Each energy is against a site far from the fault, and is negative where the fault binds the guest. The fault is polar: in r²SCAN an electron's potential energy steps by −0.009 eV across it, as the height rises towards the cation face. So a negative guest lies 0.009 eV higher anywhere below the fault, until free carriers screen the step. Its energies are shifted to count from the crystal on the other side, with the repeated cell's own field taken out. Every method takes r²SCAN's step, so they agree more than they otherwise would. r²SCAN relaxed a member in the DFT code, with plane waves and PAW, and any other functional is a single point on that structure, scaled to its own volume but for HSE06 and TASK. No segregation energy has been checked against a measurement."}, {"for": ["Be on a site of Zn, neutral", "Mg on a site of Zn, neutral", "Ca on a site of Zn, neutral", "Mn on a site of Zn, neutral", "Co on a site of Zn, neutral", "Cd on a site of Zn, neutral", "Hg on a site of Zn, neutral"], "about": "Each energy is against a site far from the fault, and is negative where the fault binds the guest. r²SCAN relaxed a member in the DFT code, with plane waves and PAW, and any other functional is a single point on that structure, scaled to its own volume but for HSE06 and TASK. No segregation energy has been checked against a measurement."}, {"for": ["Al on a site of Zn, at a charge of +1", "Sc on a site of Zn, at a charge of +1", "Fe on a site of Zn, at a charge of +1", "Ga on a site of Zn, at a charge of +1", "In on a site of Zn, at a charge of +1"], "about": "Each energy is against a site far from the fault, and is negative where the fault binds the guest. The fault is polar: in r²SCAN an electron's potential energy steps by −0.009 eV across it, as the height rises towards the cation face. So a positive guest lies 0.009 eV higher anywhere above the fault, until free carriers screen the step. Its energies are shifted to count from the crystal on the other side, with the repeated cell's own field taken out. Every method takes r²SCAN's step, so they agree more than they otherwise would. r²SCAN relaxed a member in the DFT code, with plane waves and PAW, and any other functional is a single point on that structure, scaled to its own volume but for HSE06 and TASK. No segregation energy has been checked against a measurement."}], "members": [{"member": "Li on a site of Zn, at a charge of −1", "r2SCAN": -0.001, "HSE06": 0.002, "PBEsol": 0.001}, {"member": "Be on a site of Zn, neutral", "r2SCAN": 0.015, "HSE06": 0.016, "PBEsol": 0.014}, {"member": "Na on a site of Zn, at a charge of −1", "r2SCAN": -0.021, "HSE06": -0.018, "PBEsol": -0.021}, {"member": "Mg on a site of Zn, neutral", "r2SCAN": -0.014, "HSE06": -0.011, "PBEsol": -0.014}, {"member": "Al on a site of Zn, at a charge of +1", "r2SCAN": -0.001, "HSE06": 0.002, "PBEsol": -0.003}, {"member": "Ca on a site of Zn, neutral", "r2SCAN": -0.035, "HSE06": -0.031, "PBEsol": -0.035}, {"member": "Sc on a site of Zn, at a charge of +1", "r2SCAN": -0.026, "HSE06": -0.021, "PBEsol": -0.029}, {"member": "Mn on a site of Zn, neutral", "r2SCAN": -0.012, "HSE06": -0.011, "PBEsol": -0.011}, {"member": "Fe on a site of Zn, at a charge of +1", "r2SCAN": -0.009, "HSE06": -0.005, "PBEsol": -0.013}, {"member": "Co on a site of Zn, neutral", "r2SCAN": 0.018, "HSE06": 0.01, "PBEsol": 0.029}, {"member": "Cu on a site of Zn, at a charge of −1", "r2SCAN": 0.019, "HSE06": 0.015, "PBEsol": 0.021}, {"member": "Ga on a site of Zn, at a charge of +1", "r2SCAN": -0.001, "HSE06": 0.002, "PBEsol": -0.003}, {"member": "Ag on a site of Zn, at a charge of −1", "r2SCAN": -0.002, "HSE06": -0.001, "PBEsol": 0.001}, {"member": "Cd on a site of Zn, neutral", "r2SCAN": -0.015, "HSE06": -0.012, "PBEsol": -0.013}, {"member": "In on a site of Zn, at a charge of +1", "r2SCAN": -0.013, "HSE06": -0.009, "PBEsol": -0.015}, {"member": "Hg on a site of Zn, neutral", "r2SCAN": -0.015, "HSE06": -0.012, "PBEsol": -0.014}], "agreement": {"margin": 0.01, "all methods": {"on_each_member's_sign": {"agree": 9, "disagree": 0, "too_close_to_tell": 7}, "on_each_pair's_order": {"agree": 70, "disagree": 0, "too_close_to_tell": 50}}, "HSE06 against r2SCAN": {"on_each_member's_sign": {"agree": 9, "disagree": 0, "too_close_to_tell": 7}, "on_each_pair's_order": {"agree": 75, "disagree": 0, "too_close_to_tell": 45}, "mean_difference": 0.00181, "mean_absolute_difference_as_percent_of_the_mean_size": 24.4, "mean_absolute_difference_in_changes_between_members_as_percent_of_their_mean_size": 17.7}, "PBEsol against r2SCAN": {"on_each_member's_sign": {"agree": 11, "disagree": 0, "too_close_to_tell": 5}, "on_each_pair's_order": {"agree": 79, "disagree": 0, "too_close_to_tell": 41}, "mean_difference": 0.0005, "mean_absolute_difference_as_percent_of_the_mean_size": 16.6, "mean_absolute_difference_in_changes_between_members_as_percent_of_their_mean_size": 20.2}}}, {"quantity": "the segregation energy on the next site, 2.2 Å from the fault's middle, in eV", "methods_and_checks": [{"for": ["Li on a site of Zn, at a charge of −1", "Na on a site of Zn, at a charge of −1", "Cu on a site of Zn, at a charge of −1", "Ag on a site of Zn, at a charge of −1"], "about": "Each energy is against a site far from the fault, and is negative where the fault binds the guest. The fault is polar: in r²SCAN an electron's potential energy steps by −0.009 eV across it, as the height rises towards the cation face. So a negative guest lies 0.009 eV higher anywhere below the fault, until free carriers screen the step. Its energies are shifted to count from the crystal on the other side, with the repeated cell's own field taken out. Every method takes r²SCAN's step, so they agree more than they otherwise would. r²SCAN relaxed a member in the DFT code, with plane waves and PAW, and any other functional is a single point on that structure, scaled to its own volume but for HSE06 and TASK. No segregation energy has been checked against a measurement."}, {"for": ["Be on a site of Zn, neutral", "Mg on a site of Zn, neutral", "Ca on a site of Zn, neutral", "Mn on a site of Zn, neutral", "Co on a site of Zn, neutral", "Cd on a site of Zn, neutral", "Hg on a site of Zn, neutral"], "about": "Each energy is against a site far from the fault, and is negative where the fault binds the guest. r²SCAN relaxed a member in the DFT code, with plane waves and PAW, and any other functional is a single point on that structure, scaled to its own volume but for HSE06 and TASK. No segregation energy has been checked against a measurement."}, {"for": ["Al on a site of Zn, at a charge of +1", "Sc on a site of Zn, at a charge of +1", "Fe on a site of Zn, at a charge of +1", "Ga on a site of Zn, at a charge of +1", "In on a site of Zn, at a charge of +1"], "about": "Each energy is against a site far from the fault, and is negative where the fault binds the guest. The fault is polar: in r²SCAN an electron's potential energy steps by −0.009 eV across it, as the height rises towards the cation face. So a positive guest lies 0.009 eV higher anywhere above the fault, until free carriers screen the step. Its energies are shifted to count from the crystal on the other side, with the repeated cell's own field taken out. Every method takes r²SCAN's step, so they agree more than they otherwise would. r²SCAN relaxed a member in the DFT code, with plane waves and PAW, and any other functional is a single point on that structure, scaled to its own volume but for HSE06 and TASK. No segregation energy has been checked against a measurement."}], "members": [{"member": "Li on a site of Zn, at a charge of −1", "r2SCAN": 0.002, "HSE06": 0.003, "PBEsol": 0.001}, {"member": "Be on a site of Zn, neutral", "r2SCAN": 0.0, "HSE06": -0.001, "PBEsol": -0.003}, {"member": "Na on a site of Zn, at a charge of −1", "r2SCAN": -0.026, "HSE06": -0.023, "PBEsol": -0.025}, {"member": "Mg on a site of Zn, neutral", "r2SCAN": -0.013, "HSE06": -0.012, "PBEsol": -0.015}, {"member": "Al on a site of Zn, at a charge of +1", "r2SCAN": -0.003, "HSE06": -0.002, "PBEsol": -0.004}, {"member": "Ca on a site of Zn, neutral", "r2SCAN": -0.064, "HSE06": -0.057, "PBEsol": -0.061}, {"member": "Sc on a site of Zn, at a charge of +1", "r2SCAN": -0.03, "HSE06": -0.027, "PBEsol": -0.033}, {"member": "Mn on a site of Zn, neutral", "r2SCAN": -0.007, "HSE06": -0.009, "PBEsol": -0.005}, {"member": "Fe on a site of Zn, at a charge of +1", "r2SCAN": 0.005, "HSE06": 0.004, "PBEsol": 0.007}, {"member": "Co on a site of Zn, neutral", "r2SCAN": 0.006, "HSE06": 0.002, "PBEsol": 0.01}, {"member": "Cu on a site of Zn, at a charge of −1", "r2SCAN": 0.015, "HSE06": 0.012, "PBEsol": 0.013}, {"member": "Ga on a site of Zn, at a charge of +1", "r2SCAN": 0.003, "HSE06": 0.004, "PBEsol": 0.004}, {"member": "Ag on a site of Zn, at a charge of −1", "r2SCAN": 0.004, "HSE06": 0.004, "PBEsol": 0.005}, {"member": "Cd on a site of Zn, neutral", "r2SCAN": -0.008, "HSE06": -0.006, "PBEsol": -0.006}, {"member": "In on a site of Zn, at a charge of +1", "r2SCAN": -0.001, "HSE06": 0.001, "PBEsol": 0.001}, {"member": "Hg on a site of Zn, neutral", "r2SCAN": -0.001, "HSE06": 0.001, "PBEsol": 0.001}], "agreement": {"margin": 0.01, "all methods": {"on_each_member's_sign": {"agree": 5, "disagree": 0, "too_close_to_tell": 11}, "on_each_pair's_order": {"agree": 57, "disagree": 0, "too_close_to_tell": 63}}, "HSE06 against r2SCAN": {"on_each_member's_sign": {"agree": 5, "disagree": 0, "too_close_to_tell": 11}, "on_each_pair's_order": {"agree": 59, "disagree": 0, "too_close_to_tell": 61}, "mean_difference": 0.00075, "mean_absolute_difference_as_percent_of_the_mean_size": 18.1, "mean_absolute_difference_in_changes_between_members_as_percent_of_their_mean_size": 15.6}, "PBEsol against r2SCAN": {"on_each_member's_sign": {"agree": 5, "disagree": 0, "too_close_to_tell": 11}, "on_each_pair's_order": {"agree": 61, "disagree": 0, "too_close_to_tell": 59}, "mean_difference": 0.0005, "mean_absolute_difference_as_percent_of_the_mean_size": 17.0, "mean_absolute_difference_in_changes_between_members_as_percent_of_their_mean_size": 13.3}}}]}